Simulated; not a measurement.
{"subject": "a clean grain boundary", "material": "WC (WC type)", "boundary": "(31-44) twin boundary", "method": "Plane-wave PAW DFT in our DFT code, at 0 K, without vibrations or spin–orbit coupling. The cell is a periodic bicrystal of 92 atoms, with two equivalent boundaries about 12 Å apart. r²SCAN relaxed its atoms (to 0.01 eV/Å, from a shaken start in place of the program's test for saddles) and its third vector, with the other two held at r²SCAN's bulk lattice. The boundary's energy is the bicrystal's excess over the perfect crystal, on the same k-points in the plane. The work of separation is the energy to part one boundary into two faces in the same repeat, so it has no plastic work and no larger reconstruction. The faces are as the cut leaves them, and may keep part of the boundary. r²SCAN relaxed the faces on a coarser mesh, and their energy is on the bicrystal's. The values in PBEsol and RPBE are single points on r²SCAN's structures, scaled evenly to each method's own bulk volume. The bicrystal's mesh has 78 k-points, a Gaussian smearing of 0.15 eV is extrapolated to none, and the smooth cutoff's middle is 450 eV in r²SCAN, 450 eV in PBEsol and 450 eV in RPBE. The search for lower electronic states was on for these energies.", "search": "Potentials only proposed the structures. 1,706 trials, many with annealing, varied the grains' slide and the boundary's number of atoms, in repeats of up to 2 coincidence cells, at the crystal's own composition. Most ran on the learned potential NEP89, and the learned potential PET-MAD ranked the best. The first two searches, which were independent, ended on the same energy. r²SCAN relaxed 5 candidates, and this is the lowest that ended soundly, or the simplest within 0.003 J/m² plus 0.7% of it. The cut is the weakest that the potential found among 91 flat and wavy ones, with the two weakest compared in r²SCAN.", "lab_check": "Our energies of conducting compounds' boundaries have no lab check, as we found no usable measurement.", "our_tests": "These are of samples from all our crystals. Of 62 boundaries searched again, about three times as long and from other seeds, 4 fell by 3 to 5% in energy and no other by over 1%. In 30, grains 1.7 times as thick changed the energy by 1.3% on average (at most 6.5%), and the excess volume by 0.03 Å (10% of its mean). Relaxing 13 again, with no symmetry and the program's own tolerances and test for saddles, left 12 within 0.5%, while one grain of the other transformed. On six, VASP's r²SCAN was within 3% of our DFT code's in the work of separation, and in the energy within 4%, or 0.003 J/m² for a twin of 0.02.", "doubts": ["Its work of separation is an upper bound, as a larger repeat or a further search may find a weaker cut."], "geometry": {"relation": "The upper grain is the lower one turned by 180° about the boundary's normal.", "disorientation_deg": 92, "lower_grain's_directions": {"x": "[11-2-3]"}, "r²SCAN_lattice_constants_A": [2.913, 2.913, 2.836], "in_series": ["twins by 180° about the boundary's normal"]}, "boundary_energy_J_m2": {"r²SCAN": 3.956, "PBEsol": 3.931, "RPBE": 3.639}, "work_of_separation_J_m2": {"r²SCAN": 4.5, "PBEsol": 4.91, "RPBE": 3.81}, "agreement": "The methods agree on the sign of the boundary's energy, and span 8% of r²SCAN's value. The methods agree on the sign of the work of separation, and span 24% of r²SCAN's value.", "r²SCAN_plain_faces": {"about": "r²SCAN relaxed the perfect crystal's slab, 14 Å thick or more and in its smallest repeat, at the flat cut on this plane that the potential found weakest. Where the grains' planes differ, it's the mean of their two slabs. The work to those faces is the work of that cleaving less the boundary's energy.", "work_of_cleaving_the_perfect_crystal_J_m2": 8.45, "work_of_separation_to_those_faces_J_m2": 4.49}, "r²SCAN_form": {"about": "A bond joins unlike atoms within 2.75 Å, so any between like atoms go uncounted. An atom is disturbed if its nearest shells, of twelve or more atoms, lie, as a root mean square, over a tenth of the shortest bond from their places in either grain. A hole's radius is the distance from its middle to the nearest nucleus. Counts are for one boundary.", "excess_volume_A3_per_A2": 0.24, "repeat_in_coincidence_cells": 1, "repeat's_area_A2": 41.8, "the_boundary's_plane_is": "no mirror or glide plane", "disturbed_atoms_per_nm2": 38.2, "net_bonds_missing_per_nm2": 9.6, "bonds_cut_in_separation_per_nm2": 19.1, "shortest_distances_A": {"bicrystal": {"C–C": 1.58, "C–W": 2.11, "W–W": 2.56}, "bulk": {"C–C": 2.84, "C–W": 2.2, "W–W": 2.84}}, "roomiest_hole's_radius_A": {"bicrystal": 2.02, "bulk": 1.82}}, "r²SCAN_sites": {"about": "The 12 most disturbed of the boundary's unlike sites, and then the bulk's.", "columns": ["element", "height_over_the_boundary_A", "in_each_repeat", "bonds", "shortest_bond_A", "mean_bond_A", "voronoi_volume_A3", "bader_charge_e"], "rows": [["W", -0.5, 1, 5, 2.11, 2.18, 11.3, 1.11], ["C", -0.3, 1, 5, 2.2, 2.28, 10.9, -1.07], ["C", 1.08, 1, 5, 2.14, 2.22, 10.1, -1.11], ["W", -1.02, 1, 5, 2.11, 2.17, 11.1, 1.27], ["C", 0.4, 1, 6, 2.11, 2.16, 9.5, -1.46], ["C", 1.85, 1, 5, 2.11, 2.16, 11.6, -1.4], ["W", 1.92, 1, 5, 2.14, 2.21, 11.7, 1.28], ["C", -1.12, 1, 6, 2.14, 2.18, 10.6, -1.51], ["W", 0.52, 1, 6, 2.13, 2.23, 10.5, 1.4], ["W", 1.31, 1, 6, 2.19, 2.23, 11.1, 1.42], ["C", 0.51, 1, 6, 2.18, 2.31, 12.0, -1.5], ["W", -1.29, 1, 6, 2.16, 2.23, 10.9, 1.43], ["W", "bulk", null, 6, 2.2, 2.2, 10.4, 1.49], ["C", "bulk", null, 6, 2.2, 2.2, 10.4, -1.49]]}, "r²SCAN_other_forms": [{"repeat_in_coincidence_cells": 1, "boundary_energy_J_m2": 4.29, "excess_volume_A3_per_A2": 0.49}, {"repeat_in_coincidence_cells": 1, "boundary_energy_J_m2": 4.363, "excess_volume_A3_per_A2": 0.26}], "r²SCAN_structure": {"about": "The relaxed bicrystal, in Cartesian Å. One boundary lies at z = 11.69, and the other at about 0.", "cell": [[4.065, 0.0, 0.0], [-1.978, 10.292, 0.0], [0.0, 0.0, 23.38]], "atoms": ["C -0.50 9.11 0.40", "C 2.52 1.46 0.51", "W 1.50 8.35 0.52", "W 0.46 0.68 0.82", "C -0.50 4.26 1.08", "W 1.59 3.31 1.31", "C 0.60 6.95 1.85", "W 2.69 6.12 1.92", "C 1.62 9.60 2.28", "W -0.40 8.75 2.47", "C 0.56 1.90 2.64", "W 2.59 1.12 2.84", "C 1.66 4.60 3.15", "W -0.39 3.80 3.28", "C -1.38 7.32 3.77", "W 0.67 6.49 3.90", "C -0.34 10.00 4.23", "W 1.69 9.17 4.42", "C 2.67 2.36 4.65", "W 0.64 1.54 4.83", "C -0.35 5.02 5.17", "W 1.69 4.20 5.32", "C 0.71 7.71 5.74", "W -1.32 6.89 5.90", "C 3.73 0.09 6.21", "W -0.28 9.56 6.39", "C 0.69 2.77 6.65", "W 2.73 1.93 6.81", "C 1.74 5.44 7.18", "W -0.29 4.62 7.32", "C -1.26 8.11 7.75", "W 0.76 7.30 7.91", "C 1.77 0.48 8.19", "W 1.82 9.95 8.37", "C 2.77 3.16 8.59", "W 0.75 2.32 8.78", "C -0.26 5.87 9.16", "W 1.77 5.02 9.34", "C 0.86 8.53 9.66", "W -1.20 7.72 10.03", "C -0.17 0.87 10.13", "W 1.86 0.01 10.40", "C 0.78 3.50 10.57", "W 2.80 2.79 10.67", "W -0.24 5.28 11.19", "C 1.84 6.22 11.39", "C 2.59 1.18 12.09", "C -0.43 8.83 12.20", "W 0.59 1.94 12.21", "W 1.63 9.61 12.51", "C 2.59 6.03 12.77", "W 0.49 6.99 13.00", "C 1.48 3.34 13.54", "W -0.61 4.17 13.61", "C 0.46 0.70 13.97", "W 2.49 1.54 14.16", "C 1.52 8.39 14.33", "W -0.51 9.17 14.53", "C 0.43 5.69 14.84", "W 2.48 6.49 14.97", "C 3.47 2.97 15.46", "W 1.42 3.81 15.59", "C 2.43 0.29 15.92", "W 0.40 1.12 16.11", "C -0.59 7.94 16.34", "W 1.45 8.76 16.52", "C 2.43 5.27 16.86", "W 0.39 6.09 17.01", "C 1.38 2.58 17.43", "W 3.41 3.40 17.59", "C -1.64 10.20 17.90", "W 2.37 0.73 18.08", "C 1.39 7.53 18.34", "W -0.64 8.36 18.50", "C 0.35 4.86 18.87", "W 2.38 5.67 19.01", "C 3.35 2.18 19.44", "W 1.33 2.99 19.60", "C 0.31 9.81 19.88", "W 0.27 0.34 20.06", "C -0.68 7.13 20.28", "W 1.34 7.97 20.47", "C 2.35 4.42 20.85", "W 0.31 5.27 21.03", "C 1.23 1.76 21.35", "W 3.29 2.57 21.72", "C 2.25 9.42 21.82", "W 0.22 10.28 22.09", "C 1.30 6.79 22.26", "W -0.71 7.50 22.36", "W 2.33 5.01 22.88", "C 0.25 4.07 23.08"]}, "notes_on_the_results": {"doubts": ["In r²SCAN the cleaved cell is spin-polarised."]}, "run_times": ["search for the boundary's low forms, on the learned potential NEP89 (in LAMMPS) and the learned potential PET-MAD, 2 runs: 1,055 to 1,089 s each on 16 vCPUs (AMD EPYC, Intel Xeon).", "r²SCAN relaxation of the bulk, in our DFT code (2 atoms): 23 s on 16 vCPUs (AMD EPYC).", "r²SCAN relaxation of one form of the boundary, with single points of it and of the perfect crystal, in our DFT code, 4 runs (92 to 96 atoms): 529 to 1,670 s each on 16 vCPUs (AMD EPYC, Intel Xeon).", "r²SCAN relaxation of one form of the boundary, with single points of it and of the perfect crystal, in our DFT code (188 atoms): 371 s on 32 vCPUs (AMD EPYC).", "r²SCAN single points of the bicrystal and the perfect crystal, in our DFT code, 3 runs (92 to 96 atoms): 46 to 53 s each on one H100.", "search for the weakest cut, on the learned potential PET-MAD (92 atoms): 64 s on 16 vCPUs (Intel Xeon).", "r²SCAN relaxation and single point of the cleaved cell, in our DFT code, 3 runs (58 to 92 atoms): 43 to 79 s each on one H100.", "PBEsol relaxation of the bulk, in our DFT code (2 atoms): 26 s on 16 vCPUs (AMD EPYC).", "PBEsol single points of the bicrystal and the perfect crystal, in our DFT code (92 atoms): 26 s on one H100.", "PBEsol single point of the cleaved cell, in our DFT code (92 atoms): 22 s on one H100.", "RPBE relaxation of the bulk, in our DFT code (2 atoms): 22 s on 16 vCPUs (AMD EPYC).", "RPBE single points of the bicrystal and the perfect crystal, in our DFT code (92 atoms): 24 s on one H100.", "RPBE single point of the cleaved cell, in our DFT code (92 atoms): 27 s on one H100.", "search for the perfect crystal's weakest flat cut, on the learned potential PET-MAD (58 atoms): 52 s on 8 vCPUs (AMD EPYC)."]}